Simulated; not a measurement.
{"reaction": "RhH2F4 + SiH4 → RhH3F3 + SiH3F", "what": "Exchange of ligands in the gas: F on Rh changes places with H on the Si of SiH4.", "about": "One reaction of two uncharged molecules in the gas. The first is a precursor for atomic layer or chemical vapour deposition, a fragment of one or the product of its earlier exchanges, and the other a co-reactant, etchant, by-product or radical that it may meet. Such reactions run where doses overlap, and are only analogues of those on a surface. The reaction was listed by rule, so the same pair may react faster in another way, and its molecules may never have been made. Each is taken as a monomer, though some, such as BH3 and many of Al's, dimerise. Formulas show which atoms are joined, and no multiple bonds.", "method": {"program": "PySCF 2.15.1, in Gaussian basis sets with density fitting. Elements beyond Kr have scalar-relativistic core potentials, and lighter ones no relativity.", "search": "The learned potential OrbMol-v2 searched each molecule's shapes, conformers and spins. It sought the path from random guesses with the bonds half made, and by drawing the free molecules together, and followed each saddle down on both sides. Isomers of one complex are taken to interconvert freely.", "structures": "The lowest few forms of each molecule and the lowest path's saddles were relaxed in ωB97X-D3(BJ), in def2-TZVP with def2-SVP on C and H. So were that path's intermediates, and the reactants' complex and the deepest one where the potential binds them by over 34 kJ/mol, in one whole spin. That functional also gave the harmonic vibrations (by finite differences), the dipoles, the Mayer bond orders and the Hirshfeld charges, whose free atoms are spherical, spin-restricted Hartree–Fock ones.", "energies": "Single points on those structures in def2-TZVPD, with no counterpoise correction. ωB97M-V is the main method, and each molecule has the spin that is lowest in it. Open shells are unrestricted, and so is a singlet saddle, pair's complex or molecule with a partly filled d shell, where ωB97X-D3(BJ) finds that lower. Those states were tested for stability only in that functional, from which the others start. The d⁰ molecules of Cr, Ru and Os were tested too, unless a doubt says otherwise, but are taken as open shells only where all four functionals prefer that by 8 kJ/mol or more, since exact exchange favours it. Other singlet molecules are restricted and untested. r²SCAN has no exact exchange, and usually puts barriers too low. Spin–orbit coupling is left out, but for the levels of free O, OH and halogen atoms, which are from separate first-order PBE0 runs in our DFT code.", "CCSD(T)": "On restricted Hartree–Fock orbitals with a frozen core, in def2-TZVPP, plus MP2's change on going to def2-QZVPP. It isn't extrapolated to a complete basis. Transition metals' outer s and p shells, and the d shells of Ga to Br and In to I, are correlated in these valence bases with no counterpoise correction, which overbinds their saddles and complexes (by up to 26 kJ/mol, or 39%, in a few tests in MP2).", "thermal_terms": "Ideal gases at 1 bar, of rigid rotors with unscaled harmonic vibrations, each in one conformer. The entropy of modes under about 100 cm⁻¹ is damped by Grimme's formula. All the methods share these terms."}, "known_errors": ["Against measurements on small molecules, ωB97M-V missed three of our five marks. Its reaction enthalpies are off by 7 kJ/mol on average (8%) in 27 cases with no transition metal, which passed, and by 20 (24%) in 14 with one, which missed. Its 16 rates of abstraction are off threefold on average, which passed. Its 12 other rates are off twentyfold, and their changes between like cases by 106%, which missed. The worst are its only two of transition metals: Ti(NMe2)4 with NH3 is ten million times too slow, for no known reason, and Fe(CO)4 with H2, which changes spin, 20,000 times too fast. Its 20 activation energies are off by 7 kJ/mol (42%), which missed. In that order CCSD(T), which lacks that Ti case, is off by 6%, 16%, elevenfold, eightfold and 21%. Four more cases have no calculated rate. Nearly all the rates are of silanes and germanes, and none is of Mo, W, Ru, Rh or Ir, nor of an exchange between centres, a silylation, an addition to an oxo or a transfer of O.", "In 47 random cases with a rate, most of them small, a separate search from other random starts gave one over ten times higher in 1 (2%), by 300,000 times, and over ten times lower in 2.", "DFT refines only the potential's lowest saddle for a stage, unless that fails. "], "caution": "Some of these results are doubtful; see the notes after them.", "molecules": {"RhH2F4": {"spin": "quartet", "reacting_bonds": ["Rh–F 1.81 Å, order 0.91"], "charges_e": ["Rh +0.77"], "dipole_D": 0.02, "symmetry_number": 4}, "SiH4": {"spin": "singlet", "reacting_bonds": ["Si–H 1.48 Å, order 0.96"], "charges_e": ["Si +0.29"], "dipole_D": 0.0, "symmetry_number": 12}, "RhH3F3": {"spin": "quartet", "reacting_bonds": ["Rh–H 1.56 Å, order 0.78"], "charges_e": ["Rh +0.69"], "dipole_D": 3.69, "symmetry_number": 3}, "SiH3F": {"spin": "singlet", "reacting_bonds": ["Si–F 1.61 Å, order 1.06"], "charges_e": ["Si +0.43"], "dipole_D": 1.32, "symmetry_number": 3}}, "reaction_enthalpy_at_298_K_kJ_mol": {"ωB97M-V": -270.5, "PW6B95-D3(BJ)": -250.1, "PBE0-D3(BJ)": -248.4, "r²SCAN-D4": -238.5, "CCSD(T)": -273.3, "range": "34.8 kJ/mol, 14% of their mean size", "signs": "agree"}, "of_which_zero_point_kJ_mol": 9.7, "reaction_entropy_at_298_K_J_mol_K": 19.4, "ωB97M-V_reaction_free_energy_at_1_bar_kJ_mol": {"100 °C": -277.6, "200 °C": -279.2, "300 °C": -280.7, "400 °C": -282.0}, "paths": [{"whole_spin": "quartet", "tries": 240, "path": "None was found, which doesn't show that the reaction is slow."}], "doubts": ["Some of these results are doubtful; see the notes after them."], "notes_on_the_results": {"caution": ["No doublet minimum was found for RhH2F4. In ωB97X-D3(BJ) every such start rearranged, the best to a form at least 426 kJ/mol lower, in which a new F–H bond has formed. So the values below are for a high-lying quartet, and not for what would really be there. No doublet minimum was found for RhH3F3. In ωB97X-D3(BJ) every such start rearranged, the best to a form at least 250 kJ/mol lower, in which a new H–H bond has formed. So the values below are for a high-lying quartet, and not for what the pair would really form."], "doubts": ["In ωB97X-D3(BJ) RhH2F4 has a doublet form at least 426 kJ/mol lower, in which a new F–H bond has formed, so it may not last.", "In ωB97X-D3(BJ) RhH3F3 has a doublet form at least 250 kJ/mol lower, in which a new H–H bond has formed, so it may not last."]}, "run_times": ["search over shapes, conformers and spins, with the learned potential OrbMol-v2, 4 runs (5 to 7 atoms): 13 to 37 s each on 4 vCPUs (AMD EPYC, Intel Xeon).", "ωB97X-D3(BJ) relaxations and vibrations, and single points in four functionals, in PySCF, 2 runs (7 atoms): 1,160 to 3,082 s each on 16 vCPUs (AMD EPYC).", "ωB97X-D3(BJ) relaxations and vibrations, and single points in four functionals, in PySCF, 2 runs (5 atoms): 24 to 30 s each on 4 vCPUs (AMD EPYC).", "search for a reaction's path, with the learned potential OrbMol-v2, 2 runs (12 atoms): 241 to 308 s each on 16 vCPUs (AMD EPYC).", "CCSD(T) in a triple-zeta basis, and MP2 in that and a quadruple-zeta one, in PySCF (7 atoms): 2,745 s on 16 vCPUs (AMD EPYC).", "CCSD(T) in a triple-zeta basis, and MP2 in that and a quadruple-zeta one, in PySCF, 2 runs (5 atoms): 18 to 38 s each on 4 vCPUs (AMD EPYC).", "CCSD(T) in a triple-zeta basis, and MP2 in that and a quadruple-zeta one, in PySCF (7 atoms): 2,022 s on 8 vCPUs (AMD EPYC)."]}